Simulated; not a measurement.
{"formula": "Cs2PbBi", "space_group": "Pbcm", "property": "orbital make-up of the electronic states", "method": {"name": "r²SCAN+rVV10, with Löwdin's projections of the states", "program": "our DFT code", "known_error": "In our tests on 61 crystals, our DFT code and VASP agreed within 0.05 eV on a centre and 1 point on a share nine times in ten, but another choice of orbitals often changes a share by 10 to 60% of itself, and typically moves a centre by 0.1 eV, or by 0.3 for an early metal's d and 0.7 for a metal's p."}, "notes": ["Our DFT code projects the states on free atoms' orbitals, made orthogonal by Löwdin's method, and our own script averages over energy, so counts and shares are approximate.", "A shell's centre is the mean energy of the middle 80% of its filled states, over all its element's atoms, and its marks are the means around their 10% and 90% points. Its count includes its share of the bonds, so a formally empty shell has one too.", "Energies are from the Fermi level, and states are counted down to −17 eV. A shell may have gaps between its marks, so its centre is a mean and needn't be a level. Weight in a distant band can pull a mark far out, and the centre too.", "Densities of states are of both spins, and are converged to about 5%, except beside narrow peaks and in dips. Those at the Fermi level are averaged over about 0.1 eV, so beside a steep edge they take in its tail.", "The empty d shell of Cs isn't projected on, though those of Ca, Sr and Ba are. So the other atoms' figures take in part of that weight, and can read up to about a fifth higher than they would beside one of those three.", "The rest of the states lies in shells that aren't named, such as most elements' outer s, or in no orbital, as between the atoms. Most metals' empty p shells aren't projected on, so their neighbours' counts and shares take in part of that weight.", "These states are calculated without spin–orbit coupling, which would split Bi 6p, Cs 5p and Pb 6p."], "caution": "The crystal's structure or ground state is in some doubt; see the notes after the results.", "values": {"filled_shells": {"Cs 5p": {"electrons_per_atom": 6.0, "centre_eV": -10.54, "lower_mark_eV": -11.0, "upper_mark_eV": -10.2}, "Pb 6s": {"electrons_per_atom": 1.8, "centre_eV": -8.55, "lower_mark_eV": -11.2, "upper_mark_eV": -5.8}, "Pb 6p": {"electrons_per_atom": 2.6, "centre_eV": -2.29, "lower_mark_eV": null, "upper_mark_eV": -0.9}, "Bi 6s": {"electrons_per_atom": 1.8, "centre_eV": -10.72, "lower_mark_eV": -11.8, "upper_mark_eV": -8.6}, "Bi 6p": {"electrons_per_atom": 4.0, "centre_eV": -1.92, "lower_mark_eV": -4.5, "upper_mark_eV": -1.1}}, "states_at_the_fermi_level_per_eV_per_atom": 0.15, "mean_states_per_eV_per_atom_in_ranges_from_the_fermi_level": {"−1.5 to 0 eV": 0.38, "−0.3 to 0 eV": 0.095, "0 to 0.3 eV": 0.28, "0 to 1.5 eV": 0.59}, "shares_at_the_fermi_level_percent": {"Pb 6p": 54, "Bi 6p": 16, "Pb 6s": 6, "the rest": 23}, "states_at_the_fermi_level_per_eV_per_atom_of_its_element": {"Pb 6s": 0.038, "Pb 6p": 0.33, "Bi 6s": 0.003, "Bi 6p": 0.097}}, "structure": {"cell": {"a": 7.405, "b": 14.414, "c": 6.749}, "sites": [["Cs", "4d", 0.1048, 0.1595, 0.25], ["Cs", "4d", 0.332, 0.4844, 0.25], ["Pb", "4c", 0.5959, 0.25, 0], ["Bi", "4d", 0.1718, 0.8858, 0.25]], "relaxed_in": "r²SCAN+rVV10", "starting_structure": "a guess, made by putting other elements into another crystal's structure, and relaxing or resizing it with learned potentials"}, "ground_state": {"method": "r²SCAN+rVV10", "program": "our DFT code", "energy_above_hull_meV_per_atom": 0, "magnetic_order": "none"}, "notes_on_the_results": {"notes": ["Part of Pb 6p lies far down, among the s bands, which pull its lower mark down to −7.4 eV, so that isn't given as a value.", "Within 1.5 eV of the Fermi level the density of states, per eV and atom and averaged over about 0.1 eV, is highest (1.06) at −1.35 eV. It stays above half of that from −2.33 to −1.07 eV, which reaches beyond those 1.5 eV. Within 1.5 eV of the Fermi level it is lowest (0.088) at −0.25 eV.", "The remaining notes are on the crystal's structure and ground state.", "The ground state's bands, in r²SCAN+rVV10, touch or overlap only slightly, and that functional can close a real gap.", "Spin–orbit coupling takes the ground state's density of states at the Fermi level from 0.15 to 0.10 per eV per atom."]}, "run_times": {"this_property": ["Our DFT code, r²SCAN+rVV10 single point with density of states (16 atoms, 90 k-points, 450-point k-mesh for the density of states): 56 s on 16 vCPUs (AMD EPYC)."]}}